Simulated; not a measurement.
{"formula": "Ba3CaIrO6", "space_group": "R-3c", "property": "magnetic ground state among collinear orders", "method": {"name": "r²SCAN", "program": "The DFT code, and the DFT code for spin–orbit coupling, in r²SCAN's locally collinear form", "known_error": "On insulators without a U in our tests, it told rightly whether a magnet has a net moment or is an antiferromagnet in 124 of 135, missed measured ordered moments by 0.4 μB on average, and gave an order to 9 of 22 that really have none. Its competing phases and elements may have used one too. Put on one zero, their energies agreed within 0.13 meV per atom in nine of ten, but about one magnetic run in fifty ended in another state."}, "notes": ["The moments are spins alone, and a site's is that within a sphere whose radius is about 0.4 of its atom's shortest bond. That holds only a third to three quarters of a 4d or 5d ion's spin.", "The values with spin–orbit coupling rest on a further run, with no atom moved and the spins started along c. All the others leave it out.", "The ground state's two gaps alone don't show whether spin–orbit coupling has inverted the bands.", "The magnetic orders were compared without spin–orbit coupling, which is strong on Ir, and can change which is lowest."], "caution": "Some of these results are doubtful; see the notes after them.", "values": {"magnetic_order": "ferromagnetic", "kind_of_order_is_decided_in_this_method": false, "net_moment_μB_per_formula_unit": 1.0, "magnetisation_T": 0.065, "site_moments_μB": {"Ir": 0.47, "O": [0.07, 0.0]}, "with_spin_orbit": {"sizes_of_spin_moments_μB": {"Ir": 0.11}, "net_spin_moment_μB_per_formula_unit": 0.2}, "without_it_on_the_same_k_points": {"sizes_of_spin_moments_μB": {"Ir": 0.48}, "net_spin_moment_μB_per_formula_unit": 1.0}, "list_of_orders": [{"order": "parallel spins", "energy_meV_per_magnetic_atom": 0}, {"order": "spins opposed in none of the Ir–Ir pairs at 5.87 Å, 2/3 at 6.23 Å and half at 7.07 Å", "energy_meV_per_magnetic_atom": 1.0}, {"order": "spins opposed in all of the Ir–Ir pairs at 5.87 Å, 1/3 at 6.23 Å and all at 7.07 Å", "energy_meV_per_magnetic_atom": 2.8}, {"order": "spins opposed in none of the Ir–Ir pairs at 5.87 Å, 2/3 at 6.23 Å and all at 7.07 Å", "energy_meV_per_magnetic_atom": 3.1}]}, "structure": {"cell": {"a": 10.253, "c": 11.741}, "sites": [["Ba", "18e", 0.3623, 0, 0.25], ["Ca", "6a", 0, 0, 0.25], ["Ir", "6b", 0, 0, 0], ["O", "36f", 0.0183, 0.168, 0.3939]], "relaxed_in": "r²SCAN", "starting_structure": "a guess, made by putting other elements into another crystal's structure, and relaxing or resizing it with learned potentials"}, "ground_state": {"method": "r²SCAN", "program": "The DFT code, and the DFT code for spin–orbit coupling, in r²SCAN's locally collinear form", "energy_above_hull_meV_per_atom": 0}, "notes_on_the_results": {"notes": ["By their coarse meshes of k-points, the list's energies can be several meV off.", "The runs in the list of orders may have filled the orbitals otherwise than the ground state, in which case their energies don't measure only the coupling of its spins.", "The magnetic order is undecided, since the lowest states are too close to rank with confidence. One of them has opposed spins and no net moment, and the values are for another.", "This is the lowest state found from 15 collinear starts. The list's distances and energies, per Ir, are from rougher runs with fewer k-points, on one structure close to the final one. With the two compared states relaxed and with the full k-points, the best other state lies 1.0 meV per Ir higher. The list leaves out further states, from +4.3 up.", "Parallel spins gain 63 meV per Ir on leaving the crystal's symmetry, under which the electrons share a degenerate level's orbitals equally. That comes from filling some of those orbitals rather than others, together with the distortion, and mostly from the filling if the atoms hardly move.", "A distortion to a lower symmetry strains the crystal by up to 0.7% and shifts atoms by up to 0.04 Å, which is averaged out in the structure that is given. Before that averaging, Ir has 6 O (4 at 2.03 and 2 at 2.10 Å).", "Without a U, the gap in r²SCAN of a compound with moments on an open d shell can be several times too narrow.", "The two runs' gaps are 0.36 eV with the coupling and 0.21 eV without it. The gap with the coupling is given as it stands, so its difference from the ground state's own gap includes the change of PAW data. With the coupling, single spins ended up to 60° from their starting order and axis, so its changes include that.", "With spin–orbit coupling, Ir's spin density can point many ways within each atom, and r²SCAN has no unique form for that. The run with it takes the locally collinear form, which follows the spin's direction at each point. The gap and Ir's spin can depend strongly on that choice, and on the code. The projected form, which is the DFT code's default and takes only the spin along one axis, tends to give narrower gaps, and the multicollinear form wider ones. None is known to be the most accurate.", "The integral of the spin density's size, whatever its direction, is 1.05 μB per formula unit with the coupling and 1.10 without it."]}}